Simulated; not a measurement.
{"formula": "Y2PdSn4", "space_group": "Amm2", "property": "plasma frequency and Fermi velocity", "method": {"name": "r²SCAN", "program": "The DFT code and BoltzTraP2 26.3.1", "known_error": "In our tests on 28 metals, its plasma frequencies missed the measured ones by 13% in the median and were mostly too high, most of all in the magnets Fe and FeSn, at 1.7 and 2.6 times the measured."}, "notes": ["BoltzTraP2 interpolated the bands from 216 irreducible k-points. The sums over the Fermi surface are at 300 K, without spin–orbit coupling. The plasma frequency is Drude's, unscreened. All electrons are taken to have one mean free path λ, which isn't calculated. Correlations that make electrons heavier are left out."], "structure": {"cell": {"a": 4.365, "b": 4.339, "c": 18.478}, "sites": [["Y", "2a", 0, 0, 0], ["Y", "2b", 0.5, 0, 0.2144], ["Pd", "2a", 0, 0, 0.7837], ["Sn", "2a", 0, 0, 0.3701], ["Sn", "2a", 0, 0, 0.6452], ["Sn", "2b", 0.5, 0, 0.545], ["Sn", "2b", 0.5, 0, 0.868]], "relaxed_in": "r²SCAN", "starting_structure": "a guess, made by putting other elements into another crystal's structure, and relaxing or resizing it with learned potentials"}, "values": {"plasma_frequency_eV": 3.78, "rms_fermi_velocity_1e5_m_per_s": 6.65, "resistivity_times_mean_free_path_1e-16_ohm_m2": 25.0, "lowest_plasma_frequency_eV": 2.44, "highest_plasma_frequency_eV": 4.32, "resistivity_times_mean_free_path_along_best_axis_1e-16_ohm_m2": 20.2, "resistivity_times_mean_free_path_along_worst_axis_1e-16_ohm_m2": 46.8}, "ground_state": {"method": "r²SCAN", "program": "dft", "energy_above_hull_meV_per_atom": 54, "magnetic_order": "none"}, "notes_on_the_results": {"notes": ["The plasma frequency is 4.32 eV along a, 4.27 along b and 2.44 along c, with a root mean square of 3.78. On their own k-mesh, these sums have 0.31 states per eV and atom at the Fermi level.", "The resistivity times λ is 20.2 × 10⁻¹⁶ Ω m² along a, 20.2 along b and 46.8 along c, with a harmonic mean of 25.0."]}, "run_times": {"this_property": ["r²SCAN single point with band energies (7 atoms, 270 k-points, bands at 85 k-points): 25 s on 4 vCPUs (AMD EPYC).", "r²SCAN single point with band energies, 2 runs (7 atoms, 270 k-points): 11 s (bands at 320 k-points) and 12 s (bands at 216 k-points) on 16 vCPUs (AMD EPYC).", "BoltzTraP2, band interpolation and Boltzmann transport, 2 runs (7 atoms): 4 s (3 bands, 85 irreducible k-points) and 5 s (4 bands, 216 irreducible k-points) on 4 vCPUs (AMD EPYC).", "Together these used 8.4 vCPU-minutes."]}}